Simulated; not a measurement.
{"formula": "AuBr2", "space_group": "P-1", "property": "orbital make-up of the electronic states", "method": {"name": "r²SCAN+rVV10, with Löwdin's projections of the states", "program": "our DFT code", "known_error": "In our tests on 61 crystals, our DFT code and VASP agreed within 0.05 eV on a centre and 1 point on a share nine times in ten, but another choice of orbitals often changes a share by 10 to 60% of itself, and typically moves a centre by 0.1 eV, or by 0.3 for an early metal's d and 0.7 for a metal's p."}, "notes": ["Our DFT code projects the states on free atoms' orbitals, made orthogonal by Löwdin's method, and our own script averages over energy, so counts and shares are approximate.", "A shell's centre is the mean energy of the middle 80% of its filled states, over all its element's atoms, and its marks are the means around their 10% and 90% points. Its count includes its share of the bonds, so a formally empty shell has one too.", "Energies are from the valence-band top, and states are counted down to −12 eV, or −17 for Br 4p. A shell may have gaps between its marks, so its centre is a mean and needn't be a level. Weight in a distant band can pull a mark far out, and the centre too.", "The shares of the highest filled and the lowest empty state are means over any states that are degenerate with them. Those within 0.3 eV can differ, since a flatter band nearby can outweigh that state.", "The rest of the states lies in shells that aren't named, such as most elements' outer s, or in no orbital, as between the atoms. Most metals' empty p shells aren't projected on, so their neighbours' counts and shares take in part of that weight.", "These states are calculated without spin–orbit coupling, which would split Au 5d and Br 4p."], "caution": "The crystal's structure or ground state is in some doubt; see the notes after the results.", "structure": {"cell": {"a": 6.916, "b": 7.201, "c": 7.234, "alpha": 70.55, "beta": 92.26, "gamma": 92.49}, "sites": [["Au", "2i", 0.0034, 0.2314, 0.4814], ["Au", "2i", 0.2574, 0.8848, 0.942], ["Br", "2i", 0.1894, 0.5751, 0.2113], ["Br", "2i", 0.2249, 0.0741, 0.1641], ["Br", "2i", 0.2968, 0.6917, 0.7182], ["Br", "2i", 0.3151, 0.2003, 0.6571]], "relaxed_in": "r²SCAN+rVV10", "starting_structure": "a guess, made by putting other elements into another crystal's structure, and relaxing or resizing it with learned potentials"}, "values": {"filled_shells": {"Au 5d": {"electrons_per_atom": 9.4, "centre_eV": -3.3, "lower_mark_eV": -5.4, "upper_mark_eV": -1.2}, "Br 4p": {"electrons_per_atom": 5.3, "centre_eV": -2.47, "lower_mark_eV": -5.4, "upper_mark_eV": -0.6}}, "shares_within_0.3_eV_of_the_valence_band_top_percent": {"Br 4p": 61, "Au 5d": 29, "the rest": 9}, "shares_within_0.3_eV_of_the_conduction_band_bottom_percent": {"Br 4p": 63, "Au 5d": 33, "the rest": 4}, "shares_of_the_highest_filled_state_percent": {"Br 4p": 63, "Au 5d": 27, "the rest": 11}, "shares_of_the_lowest_empty_state_percent": {"Br 4p": 59, "Au 5d": 37, "the rest": 4}}, "ground_state": {"method": "r²SCAN+rVV10", "program": "our DFT code", "energy_above_hull_meV_per_atom": 2, "magnetic_order": "none"}, "notes_on_the_results": {"notes": ["The remaining notes are on the crystal's structure and ground state.", "Learned potentials relaxed some other structures of this formula and put them higher, and DFT didn't calculate them, so one may still be lower.", "In our tests on compounds of Rh, Ir, Pd, Pt or Au with oxygen or a halogen, so narrow a gap in r²SCAN+rVV10 was typically 45 to 65% narrower than HSE06's, which may itself be too wide."]}, "run_times": {"this_property": ["Our DFT code, r²SCAN+rVV10 single point with density of states (12 atoms, 5×5×5 k-mesh, 8×8×8 k-mesh for the density of states): 69 s on 16 vCPUs (Intel Xeon)."]}}